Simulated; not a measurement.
{"formula": "Fe6GaGe", "space_group": "P4/mmm", "property": "Bader charges", "method": {"name": "r²SCAN, with Bader's analysis of the density", "program": "our DFT code", "known_error": "In our tests on over 100 crystals, our DFT code's and VASP's mean charges of an element differed by 0.01 e in the median, and by about 0.3 e at most, in perchlorates, where our DFT code's match a calculation with all the electrons."}, "notes": ["Sites are numbered by element in the order of the structure's list, and are given only where an element's atoms differ by 0.05 e or more.", "A Bader charge is not an oxidation state: in a salt it's usually smaller, and in an alloy it also counts how the atoms share the space.", "Our own script averages the atoms' charges, and gives any maximum of the density on a bond between two like atoms of a non-metal or metalloid to those atoms.", "Electrons between the atoms, as in an electride, count as an atom's unless the density has a maximum there.", "The remaining notes are on the crystal's structure and ground state.", "r²SCAN can give a metal moments that are too large, or that the real one lacks, and can choose the wrong order."], "caution": "The crystal's structure or ground state is in some doubt; see the notes after the results.", "values": {"mean_charges_e": {"Fe": 0.09, "Ga": -0.11, "Ge": -0.44}, "charges_of_unlike_sites_e": {"Fe1": 0.06, "Fe2": 0.13, "Fe3": 0.09}, "mean_basin_volumes_Å3": {"Fe": 11.5, "Ga": 13.1, "Ge": 14.8}}, "structure": {"cell": {"a": 3.649, "c": 7.276}, "sites": [["Fe", "1a", 0, 0, 0], ["Fe", "1b", 0, 0, 0.5], ["Fe", "4i", 0, 0.5, 0.2503], ["Ga", "1c", 0.5, 0.5, 0], ["Ge", "1d", 0.5, 0.5, 0.5]], "relaxed_in": "r²SCAN", "starting_structure": "a guess, made by putting other elements into another crystal's structure, and relaxing or resizing it with learned potentials"}, "ground_state": {"method": "r²SCAN", "program": "our DFT code", "energy_above_hull_meV_per_atom": 0, "magnetic_order": "ferromagnetic"}, "notes_on_the_results": {"notes": ["The remaining notes are on the crystal's structure and ground state.", "Learned potentials relaxed some other structures of this formula and put them higher, and DFT didn't calculate them, so one may still be lower."]}, "run_times": {"this_property": ["Our DFT code, r²SCAN single point with Bader charges (8 atoms, 968 k-points, spin-polarised): 76 s on 4 vCPUs (AMD EPYC)."]}}